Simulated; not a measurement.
{"material": "I4₁md NbP(001) on R3m BaTiO₃(11-20)", "family": "metals on semiconductors and insulators", "design": {"substrate": "BaTiO3 R3m", "film": "NbP", "fit": 1}, "method": "One abrupt interface between two stoichiometric slabs in vacuum, at 0 K, with the film strained to the substrate. The bulk runs that line the slabs up are on that build too, but HSE06's edges are from an earlier one, and keep the places that they have there against the middle of r²SCAN+rVV10's gap. Indices are on the axes of each space group's standard setting. Each crystal was relaxed beforehand in r²SCAN+rVV10 in VASP. The learned potential PET-MAD ranked its faces and endings, and with D3 chose the arrangement, and but for magnetic metals and some other magnets set the film's thinning and inner displacements and each slab's far face, which DFT holds as they are. On earlier builds of our DFT code (PAW, 480 eV, dipole correction), r²SCAN+rVV10 first relaxed up to 6 Å on each side of the interface, and the same atoms of each slab alone, for up to three pairs of endings. The reported pair is the one that then had the highest work of separation less the cost of its two cuts, which is the potential's less what the bare slabs gain in DFT. The (001) of NbP is cut with its metal outermost. Wherever its bare slab's outer plane isn't yet wholly of P, the method starts that slab again with its outer bilayer slid and turned over, so that each Nb lies over an atom of P in the next bilayer, and each P over one of Nb. The film is then joined to the substrate again. PET-MAD, with D3, tries 48 placings of the two relaxed slabs as rigid bodies, and r²SCAN+rVV10 relaxes the best. That cell ends 0.11 J/m² below the first, so it's reported, and its positions from the learned potential are that placing's. In the reported joined cell, NbP's outer plane is wholly of P. The other bare slab is the search's own, and may not be its lowest. Band edges are those of the unstrained bulk crystals in HSE06, plus any spin–orbit shift, lined up by the atoms' potentials in each slab's middle, and followed to the interface along any field there. The spin–orbit shifts of BaTiO₃ are from r²SCAN in VASP.", "check_against_measurements": {"summary": "The barriers were compared with published measurements on 249 pairs, whatever face was measured and with a pair's two barriers related by its measured gap, and were 0.45 eV off for electrons and 0.53 for holes (root mean square), with the largest misses on wide gaps. Their differences between two substrates under one metal beat predicting none, though for electrons only narrowly without the gaps of over 5 eV, but those between two metals on one substrate didn't: they were 0.44 eV off against 0.38, though 70% of those measured at 0.2 eV or more had the right sign. The works were compared with those of 62 pairs, mostly from liquid drops on ceramics or glass and then raised by 28% (the median by which the solid metals' calculated surface energies exceed their liquids' measured surface tensions), and were 0.76 J/m² too high on average, most of all on nitrides, SiC and diamond, and their differences were worse than predicting none (1.04 against 0.54 J/m²). The dipole is unchecked. Where two metals' barriers were calculated to differ by 0.65 eV or more, the measured difference was typically a third of that, so a ranking of metals is the calculation's, and may not hold in real contacts. The 25 electron barriers that were calculated at 0.6 eV or less, with 1.5 eV or more for holes, were 0.5 eV too low on average. About a fifth of the library was added after this comparison: most of its magnets, ordered alloys and semimetals, every crystal of over 24 atoms, and those with Pr, Nd or a noble gas. Eleven electron barriers with those metals, seven of them Cr's, were then 0.77 eV off, or 0.43 without Cr on BN, which was 2.2 eV too low. Three more were stopped unfinished.", "properties": {"electron barrier": {"bar": "missed, with an error in a change of substrate of 0.63 eV, against a bar of 0.40 and 1.31 for predicting no change", "least_change_taken_as_resolved": "0.65 eV"}, "hole barrier": {"bar": "missed, with an error in a change of substrate of 0.80 eV, against a bar of 0.40 and 1.71 for predicting no change", "least_change_taken_as_resolved": "0.8 eV"}}, "failed": {"a barrier's change between two metals on one substrate": "an error of 0.44 eV, against a bar of 0.40 and 0.38 for predicting no change", "work of separation": "an error in a change of 1.04 J/m², against a bar of 0.45 and 0.54 for predicting no change"}}, "known_limit": "Against measurements of liquid metals on crystals with a gap, this method's works of separation did worse than predicting no change. They are those of ideal, clean faces, and can be many times the measured ones, above all on diamond, SiC and nitrides.", "warnings": ["Nothing tests how far the two crystals would react in time, or whether this interface could be grown. Other faces, endings or oxygen contents can give very different values."], "caution": "Some of these results are doubtful; see the notes after them.", "substrate": {"formula": "BaTiO3", "space_group": "R3m", "lattice_lengths_A": [5.654, 5.654, 6.944], "face": "(11-20)", "cells_in_the_ending": 1, "outer_planes_before_relaxing": "O, BaTiO at 1.4 Å, O₂ at 2.8 Å (the cut goes through a plane of O₂, and leaves it partly filled, with O)", "on_the_relaxed_bare_face": "each element's outermost atom lies at a depth of 0.0 Å for O, 1.0 Å for Ba and 1.2 Å for Ti", "hse06_gap_eV": 3.67, "r2scan_rvv10_gap_without_spin_orbit_coupling_eV": 2.59, "spin_orbit_coupling_included": true, "bare_ionisation_energy_eV": 6.99, "bare_electron_affinity_eV": 3.32}, "film": {"formula": "NbP", "space_group": "I4_1md", "lattice_lengths_A": [3.334, 3.334, 11.399], "face": "(001)", "cells_in_the_ending": 1, "outer_planes_before_relaxing": "Nb, P at 0.9 Å, Nb at 2.8 Å", "on_the_relaxed_bare_face": "each element's outermost atom lies at a depth of 0.0 Å for P and 0.8 Å for Nb", "note": "The lattice lengths are the unstrained crystal's, and the bare levels the strained film's.", "bare_work_function_eV": 4.57}, "fit": "6 cells of NbP(001) on 3 of BaTiO₃(11-20), in 68.0 Å² and 165 atoms; the film is strained by +3.9% and −1.9% in the plane and −0.8% along its normal", "values": {"electron_barrier_eV": null, "hole_barrier_eV": null, "work_of_separation_J_per_m2": 0.7, "shortest_distance_across_A": null, "interface_dipole_eV": null}, "standard_errors": {"electron_barrier_eV": null, "hole_barrier_eV": null, "interface_dipole_eV": null}, "definitions": {"electron_barrier_eV": "The substrate's conduction edge less the Fermi level.", "hole_barrier_eV": "The Fermi level less the substrate's valence edge.", "work_of_separation_J_per_m2": "The energy to part the interface into two relaxed slabs, with the film still strained.", "shortest_distance_across_A": "The shortest distance between an atom of the substrate and one of the film.", "interface_dipole_eV": "How far joining raises the film's levels against the substrate's, from where a common vacuum level puts them.", "standard_errors": "Rough allowances for a field in a slab, charge in r²SCAN's bands or a semimetal's gap on the k-mesh. They aren't statistical, and leave out the method's own error."}, "search": ["the learned potential PET-MAD, with D3's dispersion, relaxed 32 placings, and has a work of separation of 2.21 J/m² for the first joined cell, against its own bare slabs", "BaTiO₃ ends, before relaxing and in one cell of its face, in O, BaTiO at 1.4 Å, O₂ at 2.8 Å (the cut goes through a plane of O₂, and leaves it partly filled, with O)", "NbP ends, before relaxing and in one cell of its face, in Nb, P at 0.9 Å, Nb at 2.8 Å"], "other_endings": [], "bonding": null, "structure": {"cell_A": [[-3.986, 5.664, 0.0], [-8.018, -5.664, 0.0], [0.0, 0.0, 48.0]], "symbols": "O Ba Ti O O O Ba Ti O O O Ba Ti O O O Ba Ti O O O Ba Ti O O O Ba Ti O O O Ba Ti O O O Ba Ti O O O Ba Ti O O O Ba Ti O O O Ba Ti O O O Ba Ti O O O Ba Ti O O O Ba Ti O O O Ba Ti O O O Ba Ti O O O Ba Ti O O O Ba Ti O O O Ba Ti O O O Ba Ti O O O Ba Ti O O P Nb P Nb P Nb P Nb P Nb P Nb P Nb P Nb P Nb P Nb P Nb P Nb P Nb P Nb P Nb P Nb P Nb P Nb P Nb P Nb P Nb P Nb P Nb P Nb P Nb P Nb P Nb P Nb P Nb P Nb", "substrate_atoms": 105, "positions_from_the_learned_potential_A": [[-2.04, -1.43, 7.23], [-4.01, 5.64, 8.26], [-6.0, 3.03, 8.48], [-4.04, 2.67, 8.4], [-6.03, 4.16, 9.9], [-6.05, 1.24, 9.74], [-4.0, 2.82, 11.26], [-5.95, 0.08, 11.2], [-0.08, -0.05, 11.21], [-6.04, 1.34, 12.62], [-6.03, 4.17, 12.66], [-3.99, 5.66, 14.05], [-5.96, 2.89, 14.05], [-4.06, 2.77, 14.05], [-6.03, 4.17, 15.45], [-6.04, 1.34, 15.49], [-4.0, 2.83, 16.88], [-5.96, 0.05, 16.88], [-4.05, 5.6, 16.88], [-6.04, 1.34, 18.28], [-6.03, 4.17, 18.31], [-3.99, 5.66, 19.71], [-5.96, 2.89, 19.71], [-4.06, 2.77, 19.71], [-6.03, 4.16, 21.08], [-6.04, 1.34, 21.17], [-4.0, 2.81, 22.51], [-5.95, 0.07, 22.56], [-4.06, 5.59, 22.56], [-6.04, 1.23, 24.03], [-6.03, 4.13, 23.86], [-4.01, 5.63, 25.48], [-6.01, 3.02, 25.29], [-4.04, 2.66, 25.36], [-2.04, -1.43, 26.53], [-10.04, -1.43, 7.23], [-8.02, -0.02, 8.26], [-10.02, -2.63, 8.48], [-8.06, -3.0, 8.4], [-10.05, -1.51, 9.9], [-2.04, 1.24, 9.74], [-8.01, -2.84, 11.26], [-1.94, 0.08, 11.2], [-8.08, -0.05, 11.21], [-2.04, 1.34, 12.62], [-10.05, -1.49, 12.66], [-8.01, -0.0, 14.05], [-9.97, -2.78, 14.05], [-8.08, -2.89, 14.05], [-10.05, -1.49, 15.45], [-2.04, 1.34, 15.49], [-8.01, -2.84, 16.88], [-1.96, 0.05, 16.88], [-8.07, -0.06, 16.88], [-2.04, 1.34, 18.28], [-10.05, -1.49, 18.31], [-8.01, -0.0, 19.71], [-9.97, -2.78, 19.71], [-8.08, -2.89, 19.71], [-10.05, -1.5, 21.08], [-2.04, 1.34, 21.17], [-8.02, -2.86, 22.51], [-1.95, 0.07, 22.56], [-8.08, -0.07, 22.56], [-2.04, 1.23, 24.03], [-10.05, -1.53, 23.86], [-8.03, -0.04, 25.48], [-10.03, -2.64, 25.29], [-8.05, -3.01, 25.36], [-10.04, -1.43, 26.53], [-6.04, -1.43, 7.23], [-4.02, -0.02, 8.26], [-6.01, -2.63, 8.48], [-8.04, 2.67, 8.4], [-6.05, -1.51, 9.9], [-10.05, 1.24, 9.74], [-8.0, 2.82, 11.26], [-9.95, 0.08, 11.2], [-4.08, -0.05, 11.21], [-10.04, 1.34, 12.62], [-6.05, -1.49, 12.66], [-4.0, -0.0, 14.05], [-5.97, -2.78, 14.05], [-8.06, 2.77, 14.05], [-6.05, -1.49, 15.45], [-10.04, 1.34, 15.49], [-8.0, 2.83, 16.88], [-9.97, 0.05, 16.88], [-4.07, -0.06, 16.88], [-10.04, 1.34, 18.28], [-6.05, -1.49, 18.31], [-4.0, -0.0, 19.71], [-5.97, -2.78, 19.71], [-8.06, 2.77, 19.71], [-6.05, -1.5, 21.08], [-10.04, 1.34, 21.17], [-8.0, 2.81, 22.51], [-9.95, 0.07, 22.56], [-4.07, -0.07, 22.56], [-10.04, 1.22, 24.03], [-6.05, -1.53, 23.86], [-4.02, -0.04, 25.48], [-6.02, -2.64, 25.29], [-8.04, 2.66, 25.36], [-6.04, -1.43, 26.53], [-4.37, 4.71, 40.77], [-4.71, 2.35, 39.92], [-1.38, 0.46, 37.97], [-5.7, 3.77, 37.01], [-8.05, -4.26, 35.14], [-4.36, 4.71, 34.22], [-11.04, -0.01, 32.32], [-3.36, 3.3, 31.45], [-4.04, -1.43, 28.77], [-9.05, -2.84, 29.6], [-7.04, 2.82, 40.77], [-7.38, 0.46, 39.92], [-4.05, -1.43, 37.97], [-8.37, 1.88, 37.01], [-2.71, -0.48, 35.14], [-7.03, 2.82, 34.22], [-5.7, 3.77, 32.32], [-6.04, 1.41, 31.45], [-1.37, 0.46, 28.77], [-5.7, 3.77, 29.6], [-9.71, 0.93, 40.77], [-10.05, -1.43, 39.92], [-6.72, -3.31, 37.97], [-11.05, -0.01, 37.01], [-5.38, -2.37, 35.14], [-9.71, 0.94, 34.22], [-8.37, 1.88, 32.32], [-8.71, -0.48, 31.45], [-8.71, -0.48, 28.77], [-11.04, -0.01, 29.6], [-2.37, 1.88, 40.77], [-2.72, -0.49, 39.92], [-3.37, 3.29, 37.97], [-3.71, 0.93, 37.01], [-10.05, -1.43, 35.14], [-2.37, 1.88, 34.22], [-9.05, -2.84, 32.32], [-1.37, 0.46, 31.45], [-3.37, 3.29, 28.77], [-3.71, 0.93, 29.6], [-5.05, -0.01, 40.77], [-5.39, -2.37, 39.92], [-6.04, 1.41, 37.97], [-6.38, -0.96, 37.01], [-4.7, 2.35, 35.14], [-5.04, -0.01, 34.22], [-3.7, 0.93, 32.32], [-4.04, -1.43, 31.45], [-6.72, -3.31, 28.77], [-8.37, 1.88, 29.6], [-7.72, -1.9, 40.77], [-8.06, -4.26, 39.92], [-8.72, -0.48, 37.97], [-9.05, -2.84, 37.01], [-7.38, 0.46, 35.14], [-7.71, -1.9, 34.22], [-6.38, -0.95, 32.32], [-6.72, -3.31, 31.45], [-6.04, 1.41, 28.77], [-6.38, -0.95, 29.6]], "relaxed_positions_A": [[-2.04, -1.43, 7.23], [-4.01, 5.64, 8.26], [-6.0, 3.03, 8.48], [-4.04, 2.67, 8.4], [-6.03, 4.16, 9.9], [-6.05, 1.24, 9.74], [-4.0, 2.82, 11.26], [-5.95, 0.08, 11.2], [-0.08, -0.05, 11.21], [-6.04, 1.34, 12.62], [-6.03, 4.17, 12.66], [-3.99, 5.66, 14.05], [-5.96, 2.89, 14.05], [-4.06, 2.77, 14.05], [-6.03, 4.17, 15.45], [-6.04, 1.34, 15.49], [-4.0, 2.83, 16.88], [-5.96, 0.05, 16.88], [-4.05, 5.6, 16.88], [-6.04, 1.34, 18.28], [-6.03, 4.17, 18.31], [-3.99, 5.66, 19.71], [-5.96, 2.89, 19.71], [-4.06, 2.77, 19.71], [-6.05, 4.15, 21.11], [-6.04, 1.35, 21.19], [-4.0, 2.82, 22.49], [-5.96, 0.06, 22.56], [-4.07, 5.6, 22.54], [-6.04, 1.28, 24.06], [-6.02, 4.18, 24.01], [-4.07, 5.71, 25.44], [-5.88, 2.9, 25.29], [-3.98, 2.64, 25.25], [-1.85, -1.82, 26.78], [-10.04, -1.43, 7.23], [-8.02, -0.02, 8.26], [-10.02, -2.63, 8.48], [-8.06, -3.0, 8.4], [-10.05, -1.51, 9.9], [-2.04, 1.24, 9.74], [-8.01, -2.84, 11.26], [-1.94, 0.08, 11.2], [-8.08, -0.05, 11.21], [-2.04, 1.34, 12.62], [-10.05, -1.49, 12.66], [-8.01, -0.0, 14.05], [-9.97, -2.78, 14.05], [-8.08, -2.89, 14.05], [-10.05, -1.49, 15.45], [-2.04, 1.34, 15.49], [-8.01, -2.84, 16.88], [-1.96, 0.05, 16.88], [-8.07, -0.06, 16.88], [-2.04, 1.34, 18.28], [-10.05, -1.49, 18.31], [-8.01, -0.0, 19.71], [-9.97, -2.78, 19.71], [-8.08, -2.89, 19.71], [-10.05, -1.49, 21.05], [-2.05, 1.34, 21.16], [-8.01, -2.83, 22.51], [-1.95, 0.08, 22.55], [-8.07, -0.03, 22.56], [-2.05, 1.26, 23.97], [-10.05, -1.53, 23.74], [-8.03, 0.08, 25.48], [-10.02, -2.6, 25.21], [-8.12, -2.93, 25.33], [-10.12, -1.25, 26.32], [-6.04, -1.43, 7.23], [-4.02, -0.02, 8.26], [-6.01, -2.63, 8.48], [-8.04, 2.67, 8.4], [-6.05, -1.51, 9.9], [-10.05, 1.24, 9.74], [-8.0, 2.82, 11.26], [-9.95, 0.08, 11.2], [-4.08, -0.05, 11.21], [-10.04, 1.34, 12.62], [-6.05, -1.49, 12.66], [-4.0, -0.0, 14.05], [-5.97, -2.78, 14.05], [-8.06, 2.77, 14.05], [-6.05, -1.49, 15.45], [-10.04, 1.34, 15.49], [-8.0, 2.83, 16.88], [-9.97, 0.05, 16.88], [-4.07, -0.06, 16.88], [-10.04, 1.34, 18.28], [-6.05, -1.49, 18.31], [-4.0, -0.0, 19.71], [-5.97, -2.78, 19.71], [-8.06, 2.77, 19.71], [-6.05, -1.49, 21.11], [-10.04, 1.36, 21.16], [-8.01, 2.83, 22.56], [-9.96, 0.09, 22.57], [-4.09, -0.07, 22.58], [-10.08, 1.27, 24.01], [-6.08, -1.47, 23.95], [-3.97, -0.07, 25.52], [-6.06, -2.61, 25.37], [-8.15, 2.76, 25.4], [-6.17, -1.37, 26.67], [-4.32, 4.54, 40.41], [-4.66, 2.18, 39.56], [-1.33, 0.3, 37.61], [-5.66, 3.6, 36.64], [-8.01, -4.42, 34.78], [-4.32, 4.55, 33.86], [-10.99, -0.16, 31.97], [-3.33, 3.14, 31.12], [-3.99, -1.59, 28.52], [-8.98, -2.98, 29.3], [-6.99, 2.65, 40.41], [-7.34, 0.29, 39.56], [-4.0, -1.59, 37.61], [-8.33, 1.71, 36.64], [-2.66, -0.65, 34.78], [-6.99, 2.66, 33.86], [-5.66, 3.59, 31.94], [-6.0, 1.24, 31.03], [-1.35, 0.39, 28.44], [-5.64, 3.63, 29.02], [-9.67, 0.77, 40.41], [-10.01, -1.59, 39.56], [-6.68, -3.48, 37.61], [-11.0, -0.18, 36.64], [-5.34, -2.54, 34.78], [-9.66, 0.77, 33.86], [-8.32, 1.72, 31.95], [-8.64, -0.65, 31.13], [-8.71, -0.64, 28.55], [-11.02, -0.23, 29.29], [-2.33, 1.71, 40.41], [-2.67, -0.65, 39.56], [-3.32, 3.13, 37.61], [-3.66, 0.77, 36.64], [-10.0, -1.59, 34.78], [-2.32, 1.71, 33.86], [-9.01, -3.02, 31.97], [-1.32, 0.27, 31.1], [-3.26, 3.09, 28.47], [-3.69, 0.78, 29.28], [-5.0, -0.18, 40.41], [-5.34, -2.54, 39.56], [-6.0, 1.24, 37.61], [-6.34, -1.12, 36.64], [-4.66, 2.19, 34.78], [-4.99, -0.17, 33.86], [-3.66, 0.77, 31.95], [-4.0, -1.59, 31.1], [-6.67, -3.6, 28.35], [-8.31, 1.72, 29.24], [-7.67, -2.07, 40.41], [-8.02, -4.43, 39.56], [-8.67, -0.65, 37.61], [-9.01, -3.01, 36.64], [-7.33, 0.3, 34.78], [-7.67, -2.06, 33.86], [-6.32, -1.11, 31.94], [-6.67, -3.46, 31.08], [-5.99, 1.23, 28.26], [-6.34, -1.18, 29.01]], "largest_force_eV_per_A": 0.078}, "notes_on_the_results": {"warnings": ["BaTiO₃'s bare levels, and so the dipole, are those of its partly filled plane, and may be far from a real surface's. So may the line-up, where the crystals hardly bond.", "The Fermi level has reached r²SCAN's own conduction band, whose carriers hold it back, so the barriers are less sure. The edges are read just behind the relaxed atoms.", "The joined cell has rearranged, moving an atom of Nb in NbP by 2.0 Å, and another search could end elsewhere.", "Alone, the slab of NbP has rearranged, moving an atom of Nb by 2.0 Å, much as in the joined cell. Its bare levels are that slab's, and the work is measured against it.", "The new slab is one more start, and not a search of the face's reconstructions, and the second joined cell is one more placing. A lower joined cell would have a higher work, and could have another line-up and dipole. The comparison with measurements had each search's own bare slabs and joined cell, so it doesn't test a work that is found this way.", "The two joined cells are within 0.15 J/m² of each other, so either may form."], "why_null": "Values of electron_barrier_eV, hole_barrier_eV, shortest_distance_across_A, interface_dipole_eV and bonding that aren't known to be sound are left out."}, "run_times": ["structure search with the learned potential PET-MAD and D3 (165 atoms): 406 s on 16 vCPUs (AMD EPYC).", "r²SCAN+rVV10 potentials and edges of a bulk crystal in our DFT code (5 atoms): 8 s on 16 vCPUs (Intel Xeon).", "HSE06 band edges of a bulk crystal in our DFT code (5 atoms): 6 s on 16 vCPUs (AMD EPYC).", "r²SCAN+rVV10 relaxation of a slab in our DFT code, 3 runs (60 to 165 atoms): 66 to 1,463 s each on 16 vCPUs (AMD EPYC).", "r²SCAN+rVV10 single point of a slab in our DFT code (165 atoms): 536 s on 60 vCPUs (Intel Xeon).", "r²SCAN+rVV10 single point of a slab in our DFT code, 2 runs (60 to 105 atoms): 46 to 132 s each on 16 vCPUs (AMD EPYC).", "r²SCAN+rVV10 single point of a slab in our DFT code, 2 runs (165 atoms): 175 to 189 s each on 32 vCPUs (AMD EPYC).", "r²SCAN+rVV10 single point of a slab in our DFT code, 3 runs (60 to 105 atoms): 65 to 126 s each on 16 vCPUs (AMD EPYC, Intel Xeon).", "potentials and band edges of a bulk crystal in our DFT code, in r²SCAN+rVV10 (5 atoms): 4 s on 16 vCPUs (AMD EPYC).", "r²SCAN+rVV10 relaxation of a slab in our DFT code (60 atoms): 140 s on 8 vCPUs (Intel Xeon).", "search of a film's placings with the learned potential PET-MAD and D3 (165 atoms): 83 s on 16 vCPUs (Intel Xeon).", "r²SCAN+rVV10 relaxation of a slab in our DFT code (165 atoms): 1,006 s on 16 vCPUs (Intel Xeon).", "HSE06 band edges of BaTiO₃, at listed points and over the zone, in our DFT code (5 atoms): 9 s on 16 vCPUs (AMD EPYC)."]}